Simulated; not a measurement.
{"property": "how strain changes a point defect's energies", "host": "β-Si3N4", "formula": "Si3N4", "defect": "Rh on a site of Si", "symbol": "Rh_Si", "method": "Plane-wave PAW DFT, in a supercell of 168 sites with one k-point away from Γ, Gaussian smearing of 0.01 eV and no symmetry, at 0 K and without vibrations, dispersion or spin–orbit coupling. Each charge starts from its own lowest site, structure and spin, which a search of many sites, rebonded shapes and random moves had found in r²SCAN and HSE06, without strain. HSE06 relaxed the atoms to 0.005 eV/Å without strain, and to 0.01 at each strain of the series. DD-r²SCAN and r²SCAN each moved the atoms again, without strain. Each method has its own lattice and elastic constants, and its cutoff's middle is 510 eV in HSE06, 570 eV in DD-r²SCAN and 570 eV in r²SCAN. DD-r²SCAN is a dielectric-dependent global hybrid on r²SCAN, whose 24.8% of exact exchange is the inverse of r²SCAN's optical permittivity. Each relaxed cell was searched for lower electronic states, with an open shell's net spin held. A strained one starts from the unstrained structure and magnetic order, so another form may come lower under strain. Dipoles come from the stress less the perfect supercell's, averaged over the defect's own symmetry. Charged formation energies have Kumagai and Oba's correction, with r²SCAN's static permittivity and its slope in the strain. Their dipoles take the band edge's own slope, in place of the program's estimated offset.", "known_error": "Against measurements, and as a share of their mean size, HSE06 missed the volumes of 12 dopants in Si, Ge, GaAs and diamond by 20% on average, the pressure shifts of 16 levels in Si, Ge, GaAs and InP by 19%, and the traceless dipoles of 6 defects in Si and diamond by 26%, with every clear sign right. Most of those levels' shifts are largely the band's own. No other host was checked, and so no oxide or nitride.", "definitions": "Strain and stress are positive in tension. The conventional cell's a lies along x and its b in the plane of x and y, and tensors are listed as xx, yy, zz, yz, xz and xy. The elastic dipole is minus the formation energy's slope in the strain, with the atoms' chemical potentials fixed. The relaxation volume is that energy's slope in the pressure, where 1 Å³ is 6.24 meV/GPa. It's the crystal's change of volume at a fixed number of sites. An atom's listed neighbours are only its nearest, and may leave out bonds that are over about a tenth longer. A charged defect's values depend on where its electrons go, and have the Fermi level tied to the valence band's top unless they name the conduction band. Where a strain splits either edge, dipoles and slopes take its mean, while the series takes the highest valence state and the lowest conduction one. Under biaxial strain the crystal is a film on the named plane with a free face, and under uniaxial stress a bar along the named direction with free sides, both by linear elasticity. Slopes are for the printed orientation under each equivalent plane or direction. The series takes at each sign the one that lowers the energy most, as if the defect could turn. Each charge is oriented and turned by itself, so the difference of two charges' printed slopes needn't be a level's. The values hold only for the printed form and its copies under the host's symmetry. Any form on an unlike site or along an unlike bond wasn't strained, though it can lie close in energy and have slopes of the other sign.", "notes": ["By the search it can also take the charge -5, -4 and -2, at which it wasn't strained.", "All the methods share a supercell and k-point that needn't have the host's symmetry. Where an unpaired electron has nearly equal orbitals to choose from, that can pick one or turn the dipole.", "At a biaxial strain of -2% in HSE06, the charge 0 may have changed its form, as an atom moved 0.20 Å and its energy is 75 meV lower than the stresses account for.", "At some strains the program doubted the state or energy of the charge 0 (changed_orbitals)."], "host_crystal": {"space_group": "P6_3/m", "a_b_c_Å": {"HSE06": [7.598, 7.598, 2.903], "DD-r²SCAN": [7.566, 7.566, 2.892], "r²SCAN": [7.605, 7.605, 2.906]}, "volume_per_atom_Å3": {"HSE06": 10.36, "DD-r²SCAN": 10.24, "r²SCAN": 10.4}, "bulk_modulus_GPa": {"HSE06": 257, "DD-r²SCAN": 269, "r²SCAN": 254}, "elastic_constants_in_HSE06_GPa": {"C11": 439, "C12": 199, "C13": 116, "C33": 571, "C44": 109, "C66": 120}, "band_gap_eV": {"HSE06": 5.78, "DD-r²SCAN": 7.01, "r²SCAN": 4.99}, "gap_under_pressure_meV_per_GPa": {"HSE06": 13.8, "DD-r²SCAN": 14.1, "r²SCAN": 14.4}, "dipole_to_add_per_unit_charge_for_the_conduction_band_in_HSE06_eV": [-4.3, -4.3, 21.1, 0.0, 0.0, 0.0]}, "states": [{"charge": 1, "net_spin_μB": 0, "structure_in_HSE06": {"point_group_within_0.1_Å": "m", "in_words": "One Rh has 4 N at 1.79 to 1.93 Å, and lies 0.23 Å from a site of Si, which in the perfect crystal has 4 neighbours at a mean 1.73 Å.", "nearest_atoms_Å": ["Rh 0.00 0.00 0.00", "N -0.40 -1.75 0.00", "N 0.65 0.79 -1.60", "N 0.65 0.79 1.60", "N -1.75 0.82 0.00"]}, "Bader_charges_and_volumes_in_HSE06": "Rh +1.35 e and 12.4 Å³; the perfect host's N -2.39 e and 15.7 Å³; the perfect host's Si +3.19 e and 3.2 Å³", "elastic_dipole_eV": {"HSE06": [4.9, 9.9, 11.3, 0.0, 0.0, 2.3], "DD-r²SCAN": [5.0, 10.3, 11.8, 0.0, 0.0, 2.4], "r²SCAN": [5.7, 10.7, 11.8, 0.0, 0.0, 2.4]}, "relaxation_volume_Å3": {"HSE06": 5.4, "DD-r²SCAN": 5.3, "r²SCAN": 5.9}, "relaxation_volume_with_the_Fermi_level_at_the_conduction_band_Å3": {"HSE06": 7.6, "DD-r²SCAN": 7.6, "r²SCAN": 8.2}, "slopes_of_the_formation_energy": {"meV_per_%_of_biaxial_strain": {"(0 0 1)": {"HSE06": -101, "DD-r²SCAN": -105, "r²SCAN": -117}}, "meV_per_%_of_strain_under_uniaxial_stress": {"[1 0 0]": {"HSE06": 6, "DD-r²SCAN": 8, "r²SCAN": 2}, "[1 1 0]": {"HSE06": -75, "DD-r²SCAN": -78, "r²SCAN": -82}, "[0 1 0]": {"HSE06": -19, "DD-r²SCAN": -20, "r²SCAN": -21}}}}, {"charge": 0, "net_spin_μB": 1, "structure_in_HSE06": {"point_group_within_0.04_Å": "m", "in_words": "One Rh has 4 N at 1.84 to 2.00 Å, and lies 0.32 Å from a site of Si, which in the perfect crystal has 4 neighbours at a mean 1.73 Å. The host's other largest moves are N by 0.30 Å. The largest moments, in μB, are 0.57 on Rh.", "nearest_atoms_Å": ["Rh 0.00 0.00 0.00", "N 1.28 -1.32 -0.01", "N -0.50 1.01 -1.59", "N -0.51 1.01 1.59", "N -1.64 -1.15 0.00"]}, "Bader_charges_and_volumes_in_HSE06": "Rh +1.24 e and 12.8 Å³", "elastic_dipole_eV": {"HSE06": [5.2, 13.0, 9.6, 0.0, 0.0, -7.1], "DD-r²SCAN": [5.7, 13.7, 10.2, 0.0, 0.0, -7.5], "r²SCAN": [6.0, 14.0, 10.2, 0.0, 0.0, -7.0]}, "relaxation_volume_Å3": {"HSE06": 5.8, "DD-r²SCAN": 5.9, "r²SCAN": 6.4}, "slopes_of_the_formation_energy": {"meV_per_%_of_biaxial_strain": {"(0 0 1)": {"HSE06": -144, "DD-r²SCAN": -153, "r²SCAN": -160}}, "meV_per_%_of_strain_under_uniaxial_stress": {"[1 0 0]": {"HSE06": 14, "DD-r²SCAN": 13, "r²SCAN": 10}, "[1 1 0]": {"HSE06": 18, "DD-r²SCAN": 21, "r²SCAN": 11}, "[0 1 0]": {"HSE06": -156, "DD-r²SCAN": -165, "r²SCAN": -160}}}}, {"charge": -1, "net_spin_μB": 2, "structure_in_HSE06": {"point_group_within_0.04_Å": "1", "in_words": "One Rh has 4 N at 1.91 to 2.04 Å, and lies 0.28 Å from a site of Si, which in the perfect crystal has 4 neighbours at a mean 1.73 Å. The host's other largest moves are N by 0.34 Å and N by 0.32 Å. The largest moments, in μB, are 1.24 on Rh, 0.17 on N, 0.15 on N and 0.12 on N.", "nearest_atoms_Å": ["Rh 0.00 0.00 0.00", "N -0.50 -1.84 0.12", "N 0.66 0.90 -1.65", "N -1.82 0.82 0.04", "N 0.70 0.80 1.74"]}, "Bader_charges_and_volumes_in_HSE06": "Rh +1.09 e and 13.8 Å³", "elastic_dipole_eV": {"HSE06": [8.1, 15.4, 18.2, -1.5, 0.3, 7.5], "DD-r²SCAN": [9.3, 16.4, 19.1, -2.0, 0.4, 7.7], "r²SCAN": [9.4, 16.0, 18.1, -2.1, 0.4, 7.3]}, "relaxation_volume_Å3": {"HSE06": 8.6, "DD-r²SCAN": 8.8, "r²SCAN": 9.1}, "relaxation_volume_with_the_Fermi_level_at_the_conduction_band_Å3": {"HSE06": 6.4, "DD-r²SCAN": 6.6, "r²SCAN": 6.8}, "slopes_of_the_formation_energy": {"meV_per_%_of_biaxial_strain": {"(0 0 1)": {"HSE06": -161, "DD-r²SCAN": -180, "r²SCAN": -182}}, "meV_per_%_of_strain_under_uniaxial_stress": {"[1 0 0]": {"HSE06": 5, "DD-r²SCAN": -2, "r²SCAN": -6}, "[1 1 0]": {"HSE06": -165, "DD-r²SCAN": -172, "r²SCAN": -166}, "[0 1 0]": {"HSE06": 21, "DD-r²SCAN": 18, "r²SCAN": 14}}}}], "levels": [{"transition": "(+1/0)", "above_the_valence_band_eV": {"HSE06": 1.11, "DD-r²SCAN": 1.53, "r²SCAN": 0.72}, "growth_of_its_distance_from_the_valence_band_meV_per_GPa": {"HSE06": 3, "DD-r²SCAN": 4, "r²SCAN": 3}, "growth_of_its_distance_from_the_conduction_band_meV_per_GPa": {"HSE06": 11, "DD-r²SCAN": 11, "r²SCAN": 11}}, {"transition": "(0/-1)", "above_the_valence_band_eV": {"HSE06": 2.15, "DD-r²SCAN": 2.58, "r²SCAN": 1.72}, "growth_of_its_distance_from_the_valence_band_meV_per_GPa": {"HSE06": 17, "DD-r²SCAN": 18, "r²SCAN": 17}, "growth_of_its_distance_from_the_conduction_band_meV_per_GPa": {"HSE06": -4, "DD-r²SCAN": -4, "r²SCAN": -3}}], "agreement_of_the_methods": "Each of the defect's volumes and slopes has 3 methods. Of the 18 that aren't close to zero, they agree on every sign, and their range is a median 9% of the largest size. They agree on the order of the charges' volumes.", "series_in_HSE06": {"hydrostatic_pressure": {"volume_change_%": [-1.5, 0.0, 1.5], "pressure_GPa": [3.96, 0.0, -3.74], "band_gap_eV": [5.837, 5.784, 5.731], "charge_+1": {"change_in_formation_energy_meV": [126, 0, -132], "the_same_at_the_conduction_band_meV": [180, 0, -185], "mean_distance_from_Rh_to_its_4_nearest_N_Å": [1.874, 1.879, 1.884]}, "charge_0": {"change_in_formation_energy_meV": [137, 0, -142], "mean_distance_from_Rh_to_its_4_nearest_N_Å": [1.928, 1.934, 1.94]}, "charge_-1": {"change_in_formation_energy_meV": [202, 0, -211], "mean_distance_from_Rh_to_its_4_nearest_N_Å": [1.978, 1.983, 1.989]}, "(+1/0)_above_the_valence_band_eV": [1.117, 1.107, 1.097], "(0/-1)_above_the_valence_band_eV": [2.215, 2.149, 2.08]}, "biaxial_strain_on_(0 0 1)": {"strain_%": [-2.0, -1.0, 0.0, 1.0, 2.0], "stress_GPa": [-12.24, -6.02, 0.0, 5.8, 11.34], "volume_change_per_unit_strain": 1.59, "band_gap_eV": [5.433, 5.61, 5.784, 5.918, 5.763], "rise_of_the_valence_top_beyond_its_mean_slope_meV": [2, 1, 0, 1, 4], "charge_+1": {"change_in_formation_energy_meV": [149, 87, 0, -116, -259], "the_same_at_the_conduction_band_meV": [-202, -86, 0, 18, -279], "mean_distance_from_Rh_to_its_4_nearest_N_Å": [1.871, 1.875, 1.879, 1.882, 1.887]}, "charge_0": {"change_in_formation_energy_meV": [92, 122, 0, -155, -335], "mean_distance_from_Rh_to_its_4_nearest_N_Å": [1.913, 1.928, 1.934, 1.939, 1.943]}, "charge_-1": {"change_in_formation_energy_meV": [252, 142, 0, -186, -412], "mean_distance_from_Rh_to_its_4_nearest_N_Å": [1.973, 1.979, 1.983, 1.987, 1.993]}, "(+1/0)_above_the_valence_band_eV": [1.05, 1.142, 1.107, 1.068, 1.031], "(0/-1)_above_the_valence_band_eV": [2.31, 2.168, 2.149, 2.118, 2.072]}, "uniaxial_stress_along_[1 0 0]_unless_another_is_named": {"strain_%": [-1.0, 0.0, 1.0], "stress_GPa": [-3.38, 0.0, 3.43], "volume_change_per_unit_strain": 0.46, "band_gap_eV": [5.732, 5.784, 5.831], "charge_+1": {"direction": ["[1 0 0]", null, "[1 1 0]"], "change_in_formation_energy_meV": [-12, 0, -76], "the_same_at_the_conduction_band_meV": [-64, 0, -29], "mean_distance_from_Rh_to_its_4_nearest_N_Å": [1.88, 1.879, 1.882]}, "charge_0": {"direction": ["[1 1 0]", null, "[0 1 0]"], "change_in_formation_energy_meV": [-27, 0, -157], "mean_distance_from_Rh_to_its_4_nearest_N_Å": [1.935, 1.934, 1.938]}, "charge_-1": {"direction": ["[0 1 0]", null, "[1 1 0]"], "change_in_formation_energy_meV": [-26, 0, -170], "mean_distance_from_Rh_to_its_4_nearest_N_Å": [1.983, 1.983, 1.99]}, "(+1/0)_above_the_valence_band_eV": [1.092, 1.107, 1.026], "(0/-1)_above_the_valence_band_eV": [2.15, 2.149, 2.137]}}, "run_times": ["HSE06 relaxation and search for lower states of the perfect supercell, in the DFT code (168 atoms): 25 s on one H200.", "HSE06 relaxation and search for lower states, in the DFT code, 4 runs (168 atoms): 33 to 52 s each on one H100.", "HSE06 relaxations and searches for lower states under strain of the perfect supercell, in the DFT code, 4 runs (168 atoms): 36 to 72 s each on one H200.", "HSE06 relaxations and searches for lower states under strain of the perfect supercell, in the DFT code (168 atoms): 38 s on one H100.", "HSE06 relaxations and searches for lower states under strain, in the DFT code, 3 runs (168 atoms): 225 to 321 s each on one H100.", "DD-r²SCAN relaxation and search for lower states of the perfect supercell, in the DFT code (168 atoms): 33 s on one H100.", "DD-r²SCAN relaxation and search for lower states, in the DFT code, 3 runs (168 atoms): 50 to 58 s each on one H100.", "r²SCAN relaxation and search for lower states of the perfect supercell, in the DFT code (168 atoms): 95 s on 8 vCPUs (AMD EPYC).", "r²SCAN relaxation and search for lower states, in the DFT code, 3 runs (168 atoms): 294 to 317 s each on 8 vCPUs (AMD EPYC)."]}